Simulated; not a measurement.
{"formula": "NaIr4P12", "space_group": "Im-3", "property": "Bader charges", "method": {"name": "r²SCAN, with Bader's analysis of the density", "program": "our DFT code", "known_error": "In our tests on over 100 crystals, our DFT code's and VASP's mean charges of an element differed by 0.01 e in the median, and by about 0.3 e at most, in perchlorates, where our DFT code's match a calculation with all the electrons."}, "notes": ["A Bader charge is not an oxidation state: in a salt it's usually smaller, and in an alloy it also counts how the atoms share the space.", "Our own script averages the atoms' charges, and gives any maximum of the density on a bond between two like atoms of a non-metal or metalloid to those atoms.", "Electrons between the atoms, as in an electride, count as an atom's unless the density has a maximum there.", "The values leave out spin–orbit coupling."], "structure": {"cell": {"a": 8.081}, "sites": [["Na", "2a", 0, 0, 0], ["Ir", "8c", 0.25, 0.25, 0.25], ["P", "24g", 0, 0.1396, 0.3551]], "relaxed_in": "r²SCAN", "starting_structure": "a guess, made by putting other elements into another crystal's structure, and relaxing or resizing it with learned potentials"}, "values": {"mean_charges_e": {"Na": 0.86, "Ir": -0.12, "P": -0.03}, "mean_basin_volumes_Å3": {"Na": 8.5, "Ir": 17.4, "P": 15.5}}, "ground_state": {"method": "r²SCAN", "program": "our DFT code", "energy_above_hull_meV_per_atom": 25, "magnetic_order": "none"}, "run_times": {"this_property": ["Our DFT code, r²SCAN single point with Bader charges (17 atoms, 7×7×7 k-mesh): 43 s on 4 vCPUs (Intel Xeon)."]}}